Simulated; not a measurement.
{"formula": "CaNi5Sn3", "space_group": "Cmcm", "property": "orbital make-up of the electronic states", "method": {"name": "r²SCAN, with Löwdin's projections of the states", "program": "our DFT code", "known_error": "In our tests on 61 crystals, our DFT code and VASP agreed within 0.05 eV on a centre and 1 point on a share nine times in ten, but another choice of orbitals often changes a share by 10 to 60% of itself, and typically moves a centre by 0.1 eV, or by 0.3 for an early metal's d and 0.7 for a metal's p."}, "notes": ["Our DFT code projects the states on free atoms' orbitals, made orthogonal by Löwdin's method, and our own script averages over energy, so counts and shares are approximate.", "A shell's centre is the mean energy of the middle 80% of its filled states, over all its element's atoms, and its marks are the means around their 10% and 90% points. Its count includes its share of the bonds, so a formally empty shell has one too.", "Energies are from the Fermi level, and states are counted down to −12 eV, or −17 for Sn 5s and Sn 5p. A shell may have gaps between its marks, so its centre is a mean and needn't be a level. Weight in a distant band can pull a mark far out, and the centre too.", "Densities of states are of both spins, and are converged to about 5%, except beside narrow peaks and in dips. Those at the Fermi level are averaged over about 0.1 eV, so beside a steep edge they take in its tail.", "The rest of the states lies in shells that aren't named, such as most elements' outer s, or in no orbital, as between the atoms. Most metals' empty p shells aren't projected on, so their neighbours' counts and shares take in part of that weight.", "The empty d shell of Ca is projected on for the shares, and not for the counts.", "The d shell of Ca is wide enough to take in part of the neighbours' states, so its weight at the Fermi level can be too high.", "These states are calculated without spin–orbit coupling, which would split Sn 5p."], "caution": "The crystal's structure or ground state is in some doubt; see the notes after the results.", "structure": {"cell": {"a": 4.086, "b": 13.086, "c": 11.552}, "sites": [["Ca", "4c", 0, 0.2374, 0.25], ["Ni", "4a", 0, 0, 0], ["Ni", "8f", 0, 0.1787, 0.568], ["Ni", "8f", 0, 0.4515, 0.1317], ["Sn", "4c", 0, 0.9386, 0.25], ["Sn", "8f", 0, 0.3678, 0.5604]], "relaxed_in": "r²SCAN", "starting_structure": "a guess, made by putting other elements into a known structure and scaling its cell"}, "values": {"filled_shells": {"Ni 3d": {"electrons_per_atom": 9.0, "centre_eV": -1.82, "lower_mark_eV": -3.3, "upper_mark_eV": -0.8}, "Sn 5s": {"electrons_per_atom": 1.5, "centre_eV": -8.02, "lower_mark_eV": -9.7, "upper_mark_eV": -3.7}, "Sn 5p": {"electrons_per_atom": 3.1, "centre_eV": -3.33, "lower_mark_eV": -5.7, "upper_mark_eV": -0.9}}, "states_at_the_fermi_level_per_eV_per_atom": 0.58, "mean_states_per_eV_per_atom_in_ranges_from_the_fermi_level": {"−1.5 to 0 eV": 1.5, "−0.3 to 0 eV": 0.6, "0 to 0.3 eV": 0.55, "0 to 1.5 eV": 0.45}, "shares_at_the_fermi_level_percent": {"Ni 3d": 61, "Sn 5p": 24, "Ca 3d": 5, "Sn 5s": 3, "the rest": 7}, "states_at_the_fermi_level_per_eV_per_atom_of_its_element": {"Ca 3d": 0.28, "Ni 3d": 0.64, "Sn 5s": 0.051, "Sn 5p": 0.42}}, "ground_state": {"method": "r²SCAN", "program": "our DFT code", "energy_above_hull_meV_per_atom": 85, "magnetic_order": "none"}, "notes_on_the_results": {"notes": ["Within 1.5 eV of the Fermi level the density of states, per eV and atom and averaged over about 0.1 eV, is highest (2.59) at −1.25 eV. It stays above half of that from −2.68 to −0.73 eV, which reaches beyond those 1.5 eV. Within 1.5 eV of the Fermi level it is lowest (0.33) at +0.95 eV.", "The remaining notes are on the crystal's structure and ground state.", "The crystal's relaxation moved far from the starting structure."]}, "run_times": {"this_property": ["Our DFT code, r²SCAN single point with density of states, 2 runs (18 atoms, 243 k-points, 1,734-point k-mesh for the density of states): 3.2 to 3.5 min each on 16 vCPUs (Intel Xeon).", "Of these, the runs added for the analysis of the shells (methods run: r²SCAN) used 51 vCPU-minutes.", "Of these, the runs added for the analysis of the Fermi level (methods run: r²SCAN) used 55 vCPU-minutes.", "A calculation may also rest on runs that weren't added for it."]}}